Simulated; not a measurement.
{"property": "cleavage with guests", "host": "Co", "host_structure": "hcp", "plane": "(0 0 0 1)", "guest": "Ca on Co sites", "coverage": "4.78 per nm², which is 1 in 4 of the plane's own cells", "series": ["The cleavage of hcp Co on (0 0 0 1), with guests on Co sites, 1 in 4 cells", "The cleavage of hcp Co on (0 0 0 1), with Ca on Co sites"], "definition": "The guests lie in an ordered sheet at the cut. The work of separation is the energy to part the crystal at a cut, per unit area, and so is the sum of the two new faces' energies. The rigid one moves the two sides apart with no atom relaxed, and the traction is its slope with the opening. The relaxed work's change for each guest is the guest's energy on the new face less that in the crystal, which is the segregation energy in Rice and Wang's theory of embrittlement. A negative one weakens the crystal. The number of guests is fixed, as in a fast fracture, and every cell is neutral. The relaxed work takes them from their lowest form in the crystal to their lowest on a face, and the rigid one parts the crystal as it has relaxed around them. The rigid values are those of one cut. The cut one layer further along, or one that leaves the guests on the other half, can be weaker. Other defects of the same atoms in the crystal, such as an interstitial guest beside a vacancy, weren't searched, and may be lower. The z axis is the plane's normal, so a slab's upper face is (0 0 0 1).", "method": "PBEsol in VASP 6.6.1 (a patched build), on 32 sites that are 15.9 Å thick, in a cell of 4.91 × 4.91 Å at 60°, with about 12.5 Å of vacuum once they're apart. The learned potential PET-OMat ranked the plane's cuts, of which PBEsol's lowest was taken, and searched the clean faces for a reconstruction in this cell. It then relaxed the guest from the faces' outermost Co sites, and from each sort of Co site in the crystal, in 22 relaxations. PBEsol relaxed the lowest forms, and every value and structure here is DFT's. In the crystal the plane's lattice and the cell's lean were held, and its height relaxed on the coarser mesh, so the traction at no opening isn't quite zero. The guest was given no moment of its own in its relaxations. Proposed forms in which a layer peels off, or a whole dense plane of a clean face slides onto other sites, were left out, since in a metastable crystal they begin another phase. The slab's middle, with 8 of its atoms, was held as in the crystal. The rest was relaxed on 36 k-points, and the energy is on 81 k-points, with Methfessel–Paxton smearing of 0.16 eV and, where its faces differ, a dipole correction. A relaxation had that only if the slab has a gap and its two vacuum levels differ by over 1 eV. The closed cell has the same points in the plane, and its cut was opened by lengthening its third vector, with fewer points along that as it opens, which can move the curve's tail by up to 3% of the work. All values are from plane waves to 600 eV and the PAW datasets Co_sv_GW and Ca_sv_GW. Stresses were corrected for the basis's Pulay stress. The runs had collinear spin, from a ferromagnetic start. r²SCAN, RPBE and r²SCAN+rVV10 repeated the key energies, and the traction at PBEsol's peak, as single points on its structures, strained to their own lattices, but for r²SCAN+rVV10, which is on r²SCAN's. The other functionals had the starting moments of PBEsol's magnetic states, and tried no others. Bader's charges are from critic2. Neighbours are listed out to 2.98 Å, or to 1.22 times the nearest one's distance if that is more, and gaps are those on the k-mesh. There is no spin–orbit coupling, zero-point motion or temperature.", "known_errors": "On the cases calculated so far, the main method missed its check against published measurements, most of them taken from abstracts or at second hand: against solutes' measured enthalpies of segregation to elements' surfaces, the sign was right in 63 of 69. The size was off by 85% (0.33 eV) at the median of 30, and typically 1.7 times the measured one, and the order was right in 87% of the pairs whose measurements differ by over 30%. In a few tests, a finer k-mesh, a thicker slab or single points in a second code, our DFT code, moved a guest's change in the relaxed work by about 0.01 eV, or under 1% of its cell's work. A harder search of 9 random cases moved none by over 0.01 eV. Those forms are included, but a face, or a guest on a site, may have a lower one too. The changes in the rigid work and the traction depend far more on the guest's form, and on how it lies to the cut: with N in AlN, two equally low forms give the first as 0.0 and −1.0 eV. r²SCAN overstates ferromagnetic metals' moments, so PBEsol is the main method here.", "change_in_the_relaxed_work_eV_per_guest": {"PBEsol": -3.96, "r2SCAN": -4.14, "RPBE": -3.69, "r2SCAN+rVV10": -4.23}, "agreement_on_that_change": "The methods agree on the sign. They span 0.54 eV, or 13% of their mean size.", "change_in_the_relaxed_work_percent": {"PBEsol": -59.8, "r2SCAN": -71.6, "RPBE": -70.9, "r2SCAN+rVV10": -63.2}, "change_in_the_rigid_work_eV_per_guest": {"PBEsol": -1.13, "r2SCAN": -0.86, "RPBE": -0.96, "r2SCAN+rVV10": -0.94}, "change_in_the_peak_traction_percent": {"PBEsol": -21.9, "r2SCAN": -22.9, "RPBE": -22.8, "r2SCAN+rVV10": -22.2}, "agreement_on_the_traction's_change": "The methods agree on the sign. They span 1 percentage points, or 4% of their mean size.", "relaxed_work_of_separation_J_per_m2": {"with_guests": {"PBEsol": 2.04, "r2SCAN": 1.245, "RPBE": 1.104, "r2SCAN+rVV10": 1.866}, "clean": {"PBEsol": 5.07, "r2SCAN": 4.38, "RPBE": 3.8, "r2SCAN+rVV10": 5.07}}, "peak_traction_GPa": {"with_guests": {"PBEsol": 28.4, "r2SCAN": 26.8, "RPBE": 22.3, "r2SCAN+rVV10": 28.7}, "clean": {"PBEsol": 36.3, "r2SCAN": 34.7, "RPBE": 28.9, "r2SCAN+rVV10": 36.9}}, "cut": {"bonds_broken_in_the_cell": "12 Co–Co of 2.44 Å", "outermost_atoms": "4 Co on both faces", "gap_between_its_atomic_planes_ang": 1.98}, "perfect_crystal_PBEsol": {"space_group": "P6_3/mmc (194)", "conventional_cell_to_which_the_indices_refer": {"a_ang": 2.457, "c_ang": 3.969, "gamma": 120.0}, "atoms": [{"element": "Co", "neighbours_ang": "6 Co at 2.439, 6 Co at 2.457", "bader_charge_e": 0.0, "moment_muB": 1.64}]}, "guest_in_the_crystal_PBEsol": {"distance_from_the_cut's_middle_ang": 1.1, "neighbours_ang": "6 Co at 2.457, 6 Co at 2.639", "bader_charge_e": 0.94, "moment_muB": -0.16, "expansion_along_the_normal_ang": 0.32, "starts_on_the_coarser_mesh": [{"start": "one of the search's", "ended": "as the one given"}], "structure": {"cell_ang": [[4.915, 0.0, 0.0], [2.457, 4.256, 0.0], [0.0, 0.0, 16.197]], "atoms_ang": ["Co -1.229 -0.747 1.189", "Co -1.229 0.709 3.117", "Co -1.229 -0.712 5.100", "Co -1.229 0.709 7.086", "Co -1.229 -0.712 9.072", "Co -1.229 0.709 11.055", "Co -1.229 -0.747 12.983", "Co 0.032 1.437 1.189", "Co -0.012 2.844 3.115", "Co 0.002 1.420 5.100", "Co 0.001 2.837 7.086", "Co 0.002 1.420 9.072", "Co -0.012 2.844 11.057", "Co 0.032 1.437 12.983", "Co 0.023 2.824 15.184", "Co 1.229 -0.709 0.961", "Co 1.229 0.696 3.115", "Co 1.229 -0.709 5.120", "Co 1.229 0.710 7.086", "Co 1.229 -0.709 9.052", "Co 1.229 0.696 11.057", "Co 1.229 -0.709 13.211", "Co 1.229 0.736 15.184", "Co 2.425 1.437 1.189", "Co 2.469 2.844 3.115", "Co 2.455 1.420 5.100", "Co 2.456 2.837 7.086", "Co 2.455 1.420 9.072", "Co 2.469 2.844 11.057", "Co 2.425 1.437 12.983", "Co 2.434 2.824 15.184", "Ca -1.229 0.709 15.184"]}}, "guest_on_a_face_PBEsol": {"face": "upper", "height_over_the_host's_outermost_atom_ang": 1.47, "neighbours_ang": "6 Co at 2.862", "bader_charge_e": 1.18, "moment_muB": -0.08, "work_function_eV": {"upper_face": 2.19, "lower_face": 5.15}, "moment_muB_per_cell": 48.97, "starts_on_the_coarser_mesh": [{"start": "one of the search's", "ended": "as the one given"}], "structure": {"cell_ang": [[4.915, 0.0, 0.0], [2.457, 4.256, 0.0], [0.0, 0.0, 26.4]], "atoms_ang": ["Co -1.229 -0.709 6.295", "Co -1.229 0.709 8.227", "Co -1.229 -0.708 10.234", "Co -1.229 0.709 12.203", "Co -1.229 -0.709 14.188", "Co -1.229 0.709 16.144", "Co -1.229 -0.678 18.163", "Co 0.000 1.419 6.295", "Co 0.000 2.838 8.223", "Co -0.001 1.418 10.234", "Co 0.000 2.838 12.203", "Co 0.000 1.419 14.188", "Co 0.008 2.833 16.173", "Co -0.027 1.403 18.163", "Co 0.009 2.832 20.030", "Co 1.229 -0.709 6.296", "Co 1.229 0.709 8.223", "Co 1.229 -0.709 10.236", "Co 1.229 0.709 12.203", "Co 1.229 -0.709 14.188", "Co 1.229 0.718 16.173", "Co 1.229 -0.709 18.112", "Co 1.229 0.720 20.030", "Co 2.457 1.419 6.295", "Co 2.457 2.838 8.223", "Co 2.458 1.418 10.234", "Co 2.457 2.838 12.203", "Co 2.457 1.419 14.188", "Co 2.449 2.833 16.173", "Co 2.484 1.403 18.163", "Co 2.448 2.832 20.030", "Ca -1.229 0.709 21.498"]}}, "clean_slab_PBEsol": {"work_function_eV": 5.13, "moment_muB_per_cell": 51.3, "largest_move_from_the_crystal's_sites_ang": 0.04}, "rigid_opening_with_guests_PBEsol": {"columns": ["opening_ang", "energy_J_per_m2", "traction_GPa", "largest_moment_muB"], "rows": ["0 | 0.0 | 0.16 | 1.66", "0.25 | 0.315 | 21.5 | 1.67", "0.45 | 0.819 | 27.6 | 1.73", "0.57 | 1.158 | 28.4 | 1.75", "0.65 | 1.386 | 28.1 | 1.76", "0.9 | 2.052 | 24.9 | 1.79", "1.4 | 3.076 | 15.8 | 1.81", "2.2 | 3.897 | 5.83 | 1.82", "apart | 4.277 | – | 1.81"]}, "rigid_opening_clean_PBEsol": {"columns": ["opening_ang", "energy_J_per_m2", "traction_GPa", "largest_moment_muB"], "rows": ["0 | 0.0 | -0.28 | 1.64", "0.25 | 0.416 | 28.7 | 1.7", "0.45 | 1.076 | 35.7 | 1.74", "0.54 | 1.403 | 36.3 | 1.75", "0.65 | 1.801 | 35.6 | 1.76", "0.9 | 2.638 | 30.7 | 1.77", "1.4 | 3.866 | 18.5 | 1.77", "2.2 | 4.782 | 6.15 | 1.76", "apart | 5.146 | – | 1.75"]}, "run_times": ["PBEsol relaxation of the crystal, in VASP (2 atoms): 621 s on 16 vCPUs (AMD EPYC).", "a search of cuts and their faces on the learned potential PET-OMat (8 atoms): 59 s on 16 vCPUs (Intel Xeon).", "PBEsol relaxation of a slab, in VASP (8 atoms): 302 s on 16 vCPUs (AMD EPYC).", "PBEsol relaxation of a slab, from a shake, in VASP (8 atoms): 1,439 s on 16 vCPUs (AMD EPYC).", "a search of faces in a wider cell on the learned potential PET-OMat (32 atoms): 174 s on 16 vCPUs (AMD EPYC).", "PBEsol relaxation of a slab, in VASP, 2 runs (32 atoms): 1,550 to 4,665 s each on 32 vCPUs (AMD EPYC).", "PBEsol relaxation of a slab, from a shake, in VASP (32 atoms): 11,668 s on 32 vCPUs (AMD EPYC).", "a search of a guest's sites on the learned potential PET-OMat (32 atoms): 61 s on 16 vCPUs (AMD EPYC).", "PBEsol single point of the closed cell, in VASP, 3 runs (32 atoms): 987 to 1,613 s each on 32 vCPUs (AMD EPYC, Intel Xeon).", "PBEsol single point of a slab, in VASP, 4 runs (32 atoms): 1,635 to 5,835 s each on 32 vCPUs (AMD EPYC).", "PBEsol single point of a partly opened cut, in VASP, 14 runs (32 atoms): 1,065 to 5,080 s each on 32 vCPUs (AMD EPYC, Intel Xeon).", "r²SCAN relaxation of the crystal, in VASP (2 atoms): 538 s on 16 vCPUs (AMD EPYC).", "r²SCAN single point of the closed cell, in VASP, 2 runs (32 atoms): 1,432 to 2,971 s each on 32 vCPUs (AMD EPYC).", "r²SCAN single point of a slab, in VASP, 4 runs (32 atoms): 1,884 to 6,638 s each on 32 vCPUs (AMD EPYC, Intel Xeon).", "r²SCAN single point of a partly opened cut, in VASP, 2 runs (32 atoms): 2,935 to 4,211 s each on 32 vCPUs (AMD EPYC).", "RPBE relaxation of the crystal, in VASP (2 atoms): 219 s on 16 vCPUs (AMD EPYC).", "RPBE single point of the closed cell, in VASP, 2 runs (32 atoms): 1,320 to 2,053 s each on 32 vCPUs (AMD EPYC).", "RPBE single point of a slab, in VASP, 5 runs (32 atoms): 1,266 to 8,521 s each on 32 vCPUs (AMD EPYC, Intel Xeon).", "RPBE single point of a partly opened cut, in VASP, 2 runs (32 atoms): 1,412 to 1,991 s each on 32 vCPUs (AMD EPYC, Intel Xeon).", "r²SCAN+rVV10 single point of the closed cell, in VASP, 2 runs (32 atoms): 2,152 to 2,766 s each on 32 vCPUs (AMD EPYC, Intel Xeon).", "r²SCAN+rVV10 single point of a slab, in VASP, 4 runs (32 atoms): 2,270 to 6,205 s each on 32 vCPUs (AMD EPYC, Intel Xeon).", "r²SCAN+rVV10 single point of a partly opened cut, in VASP, 2 runs (32 atoms): 3,358 to 3,503 s each on 32 vCPUs (AMD EPYC, Intel Xeon).", "PBEsol relaxation of the crystal with its guest, in VASP (32 atoms): 2,438 s on 32 vCPUs (Intel Xeon)."]}